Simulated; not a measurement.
{"series": "Adsorption of SiMe4 on layered materials", "what_changes": "the material", "about": "These values are gathered from the members' own records, and the series may have further members that aren't given here. A pair of members is compared in the methods that have both. The methods disagree on it if two put it in opposite orders, each by more than any stated margin, and it's otherwise too close to tell if one is within that margin. Signs are counted likewise. A percentage is null where the mean size is within the margin. Agreement between methods doesn't show that they're right.", "quantities": [{"quantity": "adsorption energy, in eV", "methods_and_checks": ["Plane-wave PAW DFT, with one adsorbate in a periodic slab's cell. A learned potential proposed the poses, r²SCAN+rVV10 relaxed the best, and the other functionals took its lowest structure, which they relaxed again on metals and left as it was elsewhere, so another form may be lower in them. Each value is for the lowest structure found in which the adsorbate stays whole, counted from the clean slab and the free adsorbate, and is negative for binding. A member that reacted in every start, or in effect in its lowest structure, is missing. Reactions weren't searched for and no barrier was calculated, so a member with no remark on a lower product may be only metastable too. Members can also differ in their cell, as each one's coverage shows, and unlike surfaces in their slab's thickness and in how fully they're ended."], "members": [{"member": "a free sheet of graphene", "note": "0.8 per nm²; no bond to the surface; its class is unchecked against measurements", "r²SCAN+rVV10": -0.33, "rev-vdW-DF2": -0.33, "RPBE-D3": -0.36}, {"member": "a free monolayer of h-BN", "note": "0.7 per nm²; no bond to the surface; its class is unchecked against measurements", "r²SCAN+rVV10": -0.31, "rev-vdW-DF2": -0.31, "RPBE-D3": -0.35, "HSE06-D3": -0.38, "ωB97M-V": -0.37}, {"member": "a free monolayer of MoS₂", "note": "0.7 per nm²; no bond to the surface; its class is unchecked against measurements", "r²SCAN+rVV10": -0.34, "rev-vdW-DF2": -0.34, "RPBE-D3": -0.42, "HSE06-D3": -0.53, "ωB97M-V": -0.43}, {"member": "a free monolayer of WS₂", "note": "0.7 per nm²; no bond to the surface; its class is unchecked against measurements", "r²SCAN+rVV10": -0.34, "rev-vdW-DF2": -0.34, "RPBE-D3": -0.44, "HSE06-D3": -0.56, "ωB97M-V": -0.42}, {"member": "a free monolayer of WSe₂", "note": "0.7 per nm²; no bond to the surface; its class is unchecked against measurements", "r²SCAN+rVV10": -0.35, "rev-vdW-DF2": -0.33, "RPBE-D3": -0.46, "HSE06-D3": -0.58, "ωB97M-V": -0.43}], "agreement": {"margin": 0.05, "all methods": {"on_each_member's_sign": {"agree": 5, "disagree": 0}, "on_each_pair's_order": {"agree": 0, "disagree": 0, "too_close_to_tell": 10}}, "rev-vdW-DF2 against r²SCAN+rVV10": {"on_each_member's_sign": {"agree": 5, "disagree": 0}, "on_each_pair's_order": {"agree": 0, "disagree": 0, "too_close_to_tell": 10}, "mean_difference": 0.004, "mean_absolute_difference_as_percent_of_the_mean_size": 1.2, "mean_absolute_difference_in_changes_between_members_as_percent_of_their_mean_size": null}, "RPBE-D3 against r²SCAN+rVV10": {"on_each_member's_sign": {"agree": 5, "disagree": 0}, "on_each_pair's_order": {"agree": 0, "disagree": 0, "too_close_to_tell": 10}, "mean_difference": -0.072, "mean_absolute_difference_as_percent_of_the_mean_size": 21.6, "mean_absolute_difference_in_changes_between_members_as_percent_of_their_mean_size": null}, "HSE06-D3 against r²SCAN+rVV10": {"on_each_member's_sign": {"agree": 4, "disagree": 0}, "on_each_pair's_order": {"agree": 0, "disagree": 0, "too_close_to_tell": 6}, "mean_difference": -0.177, "mean_absolute_difference_as_percent_of_the_mean_size": 53.0, "mean_absolute_difference_in_changes_between_members_as_percent_of_their_mean_size": null}, "ωB97M-V against r²SCAN+rVV10": {"on_each_member's_sign": {"agree": 4, "disagree": 0}, "on_each_pair's_order": {"agree": 0, "disagree": 0, "too_close_to_tell": 6}, "mean_difference": -0.0775, "mean_absolute_difference_as_percent_of_the_mean_size": 23.1, "mean_absolute_difference_in_changes_between_members_as_percent_of_their_mean_size": null}}}]}